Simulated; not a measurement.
{"property": "how strain changes a point defect's energies", "host": "monoclinic ZrO2", "formula": "ZrO2", "defect": "Sn on a site of Zr", "symbol": "Sn_Zr", "method": "Plane-wave PAW DFT, in a supercell of 144 sites with one k-point away from Γ, Gaussian smearing of 0.01 eV and no symmetry, at 0 K and without vibrations, dispersion or spin–orbit coupling. Each charge starts from its own lowest site, structure and spin, which a search of many sites, rebonded shapes and random moves had found in r²SCAN and HSE06, without strain. HSE06 relaxed the atoms to 0.005 eV/Å without strain, and to 0.01 at each strain of the series. DD-r²SCAN, r²SCAN and HSEsol each moved the atoms again, without strain. Each method has its own lattice and elastic constants, and its cutoff's middle is 510 eV in HSE06, 570 eV in DD-r²SCAN, 570 eV in r²SCAN and 570 eV in HSEsol. DD-r²SCAN is a dielectric-dependent global hybrid on r²SCAN, whose 20.6% of exact exchange is the inverse of r²SCAN's optical permittivity. Each relaxed cell was searched for lower electronic states, with an open shell's net spin held. A strained one starts from the unstrained structure and magnetic order, so another form may come lower under strain. Dipoles come from the stress less the perfect supercell's, averaged over the defect's own symmetry. Charged formation energies have Kumagai and Oba's correction, with r²SCAN's static permittivity and its slope in the strain. Their dipoles take the band edge's own slope, in place of the program's estimated offset.", "known_error": "Against measurements, and as a share of their mean size, HSE06 missed the volumes of 12 dopants in Si, Ge, GaAs and diamond by 20% on average, the pressure shifts of 16 levels in Si, Ge, GaAs and InP by 19%, and the traceless dipoles of 6 defects in Si and diamond by 26%, with every clear sign right. Most of those levels' shifts are largely the band's own. No other host was checked, and so no oxide or nitride.", "definitions": "Strain and stress are positive in tension. The conventional cell's a lies along x and its b in the plane of x and y, and tensors are listed as xx, yy, zz, yz, xz and xy. The elastic dipole is minus the formation energy's slope in the strain, with the atoms' chemical potentials fixed. The relaxation volume is that energy's slope in the pressure, where 1 Å³ is 6.24 meV/GPa. It's the crystal's change of volume at a fixed number of sites. An atom's listed neighbours are only its nearest, and may leave out bonds that are over about a tenth longer. A charged defect's values depend on where its electrons go, and have the Fermi level tied to the valence band's top unless they name the conduction band. Where a strain splits either edge, dipoles and slopes take its mean, while the series takes the highest valence state and the lowest conduction one. Under biaxial strain the crystal is a film on the named plane with a free face, and under uniaxial stress a bar along the named direction with free sides, both by linear elasticity. The values hold only for the printed form and its copies under the host's symmetry. Any form on an unlike site or along an unlike bond wasn't strained, though it can lie close in energy and have slopes of the other sign.", "notes": ["All the methods share a supercell and k-point that needn't have the host's symmetry. Where an unpaired electron has nearly equal orbitals to choose from, that can pick one or turn the dipole.", "r²SCAN has no value for the charge +1, since a carrier spread over the supercell."], "host_crystal": {"space_group": "P2_1/c", "a_b_c_Å": {"HSE06": [5.15, 5.197, 5.323], "DD-r²SCAN": [5.135, 5.199, 5.305], "r²SCAN": [5.153, 5.225, 5.33], "HSEsol": [5.11, 5.179, 5.268]}, "β_in_HSE06_degrees": 99.6, "volume_per_atom_Å3": {"HSE06": 11.71, "DD-r²SCAN": 11.65, "r²SCAN": 11.8, "HSEsol": 11.46}, "bulk_modulus_GPa": {"HSE06": 203, "DD-r²SCAN": 185, "r²SCAN": 176, "HSEsol": 183}, "elastic_constants_in_HSE06_GPa": {"C11": 344, "C12": 177, "C13": 107, "C15": 45, "C22": 393, "C23": 170, "C25": -6, "C33": 293, "C35": 1, "C44": 87, "C46": -10, "C55": 92, "C66": 130}, "band_gap_eV": {"HSE06": 5.3, "DD-r²SCAN": 6.02, "r²SCAN": 4.15, "HSEsol": 5.23}, "gap_under_pressure_meV_per_GPa": {"HSE06": -3.6, "DD-r²SCAN": 1.9, "r²SCAN": 0.8, "HSEsol": 6.7}, "dipole_to_add_per_unit_charge_for_the_conduction_band_in_HSE06_eV": [0.1, 3.7, -3.5, 0.0, -2.1, 0.0]}, "states": [{"charge": 1, "net_spin_μB": 1, "structure_in_HSE06": {"point_group_within_0.04_Å": "1", "in_words": "One Sn has 6 O at 2.03 to 2.16 Å and 1 O at 2.36 Å, and lies 0.16 Å from a site of Zr, which in the perfect crystal has 7 neighbours at a mean 2.15 Å. The largest moments, in μB, are 0.76 on O.", "nearest_atoms_Å": ["Sn 0.00 0.00 0.00", "O -1.76 -0.97 -0.21", "O 0.63 -1.32 1.45", "O -0.84 0.84 -1.73", "O 1.50 1.20 -0.86", "O 1.05 -1.44 -1.15", "O -1.30 1.50 0.84", "O 1.04 1.20 1.75"]}, "Bader_charges_and_volumes_in_HSE06": "Sn +2.62 e and 9.8 Å³; the perfect host's O -1.36 e and 12.7 Å³; the perfect host's Zr +2.73 e and 9.8 Å³", "elastic_dipole_eV": {"HSE06": [0.6, -0.1, 3.2, 1.6, 1.7, -0.7], "DD-r²SCAN": [-0.6, -0.4, 1.9, 1.6, 1.5, -1.2], "HSEsol": [-0.4, -0.1, 1.1, 1.3, 1.6, -0.8]}, "relaxation_volume_Å3": {"HSE06": 1.1, "DD-r²SCAN": 0.3, "HSEsol": -0.1}, "relaxation_volume_with_the_Fermi_level_at_the_conduction_band_Å3": {"HSE06": 0.5, "DD-r²SCAN": 0.6, "HSEsol": 1.0}, "slopes_of_the_formation_energy": {"meV_per_%_of_biaxial_strain": {"(0 0 1)": {"HSE06": 33, "DD-r²SCAN": 34, "HSEsol": 21}}, "meV_per_%_of_strain_under_uniaxial_stress": {"[1 0 0]": {"HSE06": 7, "DD-r²SCAN": 14, "HSEsol": 13}}}}, {"charge": 0, "net_spin_μB": 0, "structure_in_HSE06": {"point_group_within_0.1_Å": "1", "in_words": "One Sn has 6 O at 2.03 to 2.20 Å and 1 O at 2.43 Å, and lies on a site of Zr, which in the perfect crystal has 7 neighbours at a mean 2.15 Å.", "nearest_atoms_Å": ["Sn 0.00 0.00 0.00", "O -1.70 -1.08 -0.26", "O -1.13 1.50 0.80", "O 0.69 -1.36 1.43", "O -0.74 0.71 -1.85", "O 1.56 1.13 -0.88", "O 1.12 -1.50 -1.16", "O 1.21 1.15 1.77"]}, "Bader_charges_and_volumes_in_HSE06": "Sn +2.62 e and 9.8 Å³", "elastic_dipole_eV": {"HSE06": [-0.4, -2.1, 1.1, 0.5, 1.5, 1.7], "DD-r²SCAN": [-0.9, -2.9, 0.6, 0.4, 1.4, 1.7], "r²SCAN": [-0.4, -2.1, 0.7, 0.3, 1.2, 1.5], "HSEsol": [-0.6, -2.2, 0.6, 0.3, 1.2, 1.5]}, "relaxation_volume_Å3": {"HSE06": -0.1, "DD-r²SCAN": -0.4, "r²SCAN": -0.2, "HSEsol": -0.3}, "slopes_of_the_formation_energy": {"meV_per_%_of_biaxial_strain": {"(0 0 1)": {"HSE06": 42, "DD-r²SCAN": 49, "r²SCAN": 37, "HSEsol": 38}}, "meV_per_%_of_strain_under_uniaxial_stress": {"[1 0 0]": {"HSE06": 4, "DD-r²SCAN": 4, "r²SCAN": 2, "HSEsol": 4}}}}, {"charge": -2, "net_spin_μB": 0, "structure_in_HSE06": {"point_group_within_0.1_Å": "1", "in_words": "One Sn has 3 O at 2.14 to 2.25 Å and 3 O at 2.49 to 2.55 Å, and lies on a site of Zr, which in the perfect crystal has 7 neighbours at a mean 2.15 Å. The host's other largest moves are O by 0.31 Å.", "nearest_atoms_Å": ["Sn 0.00 0.00 0.00", "O -1.82 -1.06 -0.33", "O -1.10 1.69 0.79", "O -0.68 0.74 -2.01", "O 0.94 -1.62 1.63", "O 1.42 -1.67 -1.29", "O 1.89 1.28 -1.13"]}, "Bader_charges_and_volumes_in_HSE06": "Sn +1.56 e and 15.9 Å³", "elastic_dipole_eV": {"HSE06": [23.8, 16.9, 12.4, 0.4, 1.0, -1.5], "DD-r²SCAN": [25.1, 17.0, 14.2, 0.5, 1.2, -1.4], "r²SCAN": [23.2, 15.6, 12.7, 0.5, 1.2, -1.4], "HSEsol": [25.1, 16.3, 14.8, 0.5, 1.0, -1.4]}, "relaxation_volume_Å3": {"HSE06": 13.7, "DD-r²SCAN": 16.1, "r²SCAN": 15.5, "HSEsol": 16.6}, "relaxation_volume_with_the_Fermi_level_at_the_conduction_band_Å3": {"HSE06": 14.9, "DD-r²SCAN": 15.5, "r²SCAN": 15.2, "HSEsol": 14.4}, "slopes_of_the_formation_energy": {"meV_per_%_of_biaxial_strain": {"(0 0 1)": {"HSE06": -285, "DD-r²SCAN": -273, "r²SCAN": -255, "HSEsol": -265}}, "meV_per_%_of_strain_under_uniaxial_stress": {"[1 0 0]": {"HSE06": -149, "DD-r²SCAN": -165, "r²SCAN": -152, "HSEsol": -170}}}}], "levels": [{"transition": "(+1/0)", "above_the_valence_band_eV": {"HSE06": 0.27, "DD-r²SCAN": 0.67, "HSEsol": 0.2}, "growth_of_its_distance_from_the_valence_band_meV_per_GPa": {"HSE06": -8, "DD-r²SCAN": -4, "HSEsol": -2}, "growth_of_its_distance_from_the_conduction_band_meV_per_GPa": {"HSE06": 4, "DD-r²SCAN": 6, "HSEsol": 8}}, {"transition": "(0/-2)", "above_the_valence_band_eV": {"HSE06": 4.44, "DD-r²SCAN": 5.01, "r²SCAN": 3.7, "HSEsol": 4.56}, "growth_of_its_distance_from_the_valence_band_meV_per_GPa": {"HSE06": 43, "DD-r²SCAN": 51, "r²SCAN": 49, "HSEsol": 53}, "growth_of_its_distance_from_the_conduction_band_meV_per_GPa": {"HSE06": -47, "DD-r²SCAN": -50, "r²SCAN": -48, "HSEsol": -46}}], "agreement_of_the_methods": "Each of the defect's volumes and slopes has 3 to 4 methods. Of the 13 that aren't close to zero, they differ on the sign of 1 (the volume of the charge +1), and their range is a median 24% of the largest size. They agree on the order of the charges' volumes.", "series_in_HSE06": {"hydrostatic_pressure": {"volume_change_%": [-1.5, 0.0, 1.5], "pressure_GPa": [2.91, 0.0, -3.05], "band_gap_eV": [5.294, 5.296, 5.311], "charge_+1": {"change_in_formation_energy_meV": [13, 0, -30], "the_same_at_the_conduction_band_meV": [11, 0, -15], "mean_distance_from_Sn_to_its_6_nearest_O_Å": [2.092, 2.096, 2.099]}, "charge_0": {"change_in_formation_energy_meV": [-4, 0, -0.0], "mean_distance_from_Sn_to_its_6_nearest_O_Å": [2.096, 2.1, 2.104]}, "charge_-2": {"change_in_formation_energy_meV": [272, 0, -253], "mean_distance_from_Sn_to_its_3_nearest_O_Å": [2.182, 2.181, 2.185]}, "(+1/0)_above_the_valence_band_eV": [0.255, 0.273, 0.302], "(0/-2)_above_the_valence_band_eV": [4.58, 4.442, 4.315]}, "biaxial_strain_on_(0 0 1)": {"strain_%": [-2.0, -1.0, 0.0, 1.0, 2.0], "stress_GPa": [-8.19, -4.09, 0.0, 3.97, 7.74], "volume_change_per_unit_strain": 1.05, "band_gap_eV": [5.553, 5.396, 5.296, 5.226, 5.17], "rise_of_the_valence_top_beyond_its_mean_slope_meV": [-42, -12, 0, -10, -36], "charge_+1": {"change_in_formation_energy_meV": [-121, -48, 0, 20, 20], "the_same_at_the_conduction_band_meV": [136, 52, 0, -50, -106], "mean_distance_from_Sn_to_its_6_nearest_O_Å": [2.07, 2.083, 2.096, 2.11, 2.123]}, "charge_0": {"change_in_formation_energy_meV": [-99, -46, 0, 37, 66], "mean_distance_from_Sn_to_its_6_nearest_O_Å": [2.075, 2.087, 2.1, 2.113, 2.127]}, "charge_-2": {"change_in_formation_energy_meV": [534, 291, 0, -282, -550], "mean_distance_from_Sn_to_its_3_nearest_O_Å": [2.148, 2.167, 2.181, 2.191, 2.2]}, "(+1/0)_above_the_valence_band_eV": [0.295, 0.275, 0.273, 0.289, 0.319], "(0/-2)_above_the_valence_band_eV": [4.758, 4.61, 4.442, 4.282, 4.134]}, "uniaxial_stress_along_[1 0 0]": {"strain_%": [-1.0, 0.0, 1.0], "stress_GPa": [-2.3, 0.0, 2.43], "volume_change_per_unit_strain": 0.47, "band_gap_eV": [5.296, 5.296, 5.285], "charge_+1": {"change_in_formation_energy_meV": [-8, 0, 3], "the_same_at_the_conduction_band_meV": [-8, 0, -8], "mean_distance_from_Sn_to_its_6_nearest_O_Å": [2.095, 2.096, 2.099]}, "charge_0": {"change_in_formation_energy_meV": [-4, 0, 5], "mean_distance_from_Sn_to_its_6_nearest_O_Å": [2.099, 2.1, 2.101]}, "charge_-2": {"change_in_formation_energy_meV": [147, 0, -152], "mean_distance_from_Sn_to_its_3_nearest_O_Å": [2.184, 2.181, 2.179]}, "(+1/0)_above_the_valence_band_eV": [0.277, 0.273, 0.274], "(0/-2)_above_the_valence_band_eV": [4.517, 4.442, 4.363]}}, "run_times": ["HSE06 relaxation and search for lower states of the perfect supercell, in the DFT code (144 atoms): 37 s on one H200.", "HSE06 relaxation and search for lower states, in the DFT code, 3 runs (144 atoms): 29 to 35 s each on one H200.", "HSE06 relaxations and searches for lower states under strain of the perfect supercell, in the DFT code, 2 runs (144 atoms): 54 to 107 s each on one H100.", "HSE06 relaxations and searches for lower states under strain of the perfect supercell, in the DFT code (144 atoms): 51 s on one H200.", "HSE06 relaxations and searches for lower states under strain, in the DFT code, 3 runs (144 atoms): 187 to 219 s each on one H200.", "DD-r²SCAN relaxation and search for lower states of the perfect supercell, in the DFT code (144 atoms): 49 s on one H200.", "DD-r²SCAN relaxation and search for lower states, in the DFT code, 3 runs (144 atoms): 42 to 51 s each on one H200.", "r²SCAN relaxation and search for lower states of the perfect supercell, in the DFT code (144 atoms): 147 s on 8 vCPUs (AMD EPYC).", "r²SCAN relaxation and search for lower states, in the DFT code, 3 runs (144 atoms): 264 to 342 s each on 8 vCPUs (AMD EPYC, Intel Xeon).", "HSEsol relaxation and search for lower states of the perfect supercell, in the DFT code (144 atoms): 46 s on one H200.", "HSEsol relaxation and search for lower states, in the DFT code, 3 runs (144 atoms): 43 to 55 s each on one H200."]}